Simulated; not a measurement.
{"property": "local vibrational modes of a defect", "host": "4H-SiC", "formula": "SiC", "defect": "C on a site of Si", "symbol": "C_Si", "charge": "0", "space_group_of_the_host": "P6_3mc", "series": ["Local modes of an atom on a site of Si in 4H-SiC", "Local modes of C_Si in 4H-SiC, by charge", "Local modes of C_Si(0) across hosts"], "method": "Every value is calculated by DFT, and not measured, in the plane-wave PAW program VASP 6.6.1, and is in the meta-GGA r²SCAN unless it's under another method's name. The cell has 96 sites, on the lattice of r²SCAN in our DFT code, with one mean-value k-point, a cutoff of 500 eV and the PAW files C_GW_new and Si. Each run began with a rough one in PBEsol. The form and spin that it starts from were the lowest at this charge in HSE06, in a search of many sites, shapes and spins in our DFT code, on an earlier build, in which this charge is stable for some Fermi levels. That leaves out states whose carrier spreads into the host's bands. Such a search misses a lower form in about 4% of cases. r²SCAN relaxed that start, and moved the light atom (C#1) by ±0.02 Å along three axes. The other force constants began as the perfect supercell's in r²SCAN, with guessed springs for new bonds. Those that a local mode needs were then calculated, by further moves along it, until at least 95% of it lay along calculated moves. That analysis is by our own code. To compare methods, the screened hybrid HSE06 and the GGAs PBEsol and RPBE were each set to relax the defect in that cell, and to move it there along the highest of those modes, up to three (only the highest of a degenerate set), allowing for a small change in their shape. All keep that one lattice. Each method's own would change its values. There is no dispersion term, spin–orbit coupling, temperature or zero-point expansion of the lattice.", "lab_check": "For modes of heavier atoms, r²SCAN passed a check against 45 measured lines in semiconductors, with none in an oxide. It found no mode for one. Its harmonic values of the rest were 2.0% off on average and 9% at worst, and its changes between defects in one host were 8% off, with the right sign in 269 of the 270 that were over 3%. HSE06 was about 2% off, and PBEsol and RPBE 3 to 4% too low. Over both H and heavier atoms, 45 isotope shifts were 4.6% off. Most of the measured lines were read in abstracts, reviews and tables, and no mode in a gap of the host's bands was among them.", "known_error": "In 95 defects in oxides, nitrides and other crystals with wide gaps, a cell of about twice this size changed local modes by 0.5% on average and 2.6% at most, but for one that relaxed otherwise. A 2×2×2 k-mesh changed those of about 120 defects by 0.2% on average and 3% at most. Harder PAW files at 950 eV changed 115 defects' modes by 0.5% on average and 7% at most. Moving every atom changed three defects' by at most 0.2%. A mode near a band's edge can count as local in one cell and not in another, and one can be missed if it's weakly localised, above all in a gap, or if it lies mostly on a displaced neighbour. Under 1,000 cm⁻¹ HSE06's values, which come from its forces, are now and then rough. ", "definitions": "A local mode here lies outside the perfect crystal's phonon bands (over 1% above their top, or in a gap and 2.5% clear of them), and has at least 30% of its kinetic energy on the light atoms and their neighbours. The defect's other atoms may have modes of their own, which are given apart, and only where they were calculated and lie over 2% above the bands. The point group is that of the atoms within about 3 Å of the defect, to 0.05 Å. Modes that it makes degenerate are given as one, at their mean, since the cell's shape and its k-points can split them, and can lower the point group too. Wavenumbers are harmonic unless they're called anharmonic, and are for each element's commonest isotope. Whether a mode shows in infrared absorption or Raman scattering isn't calculated. A light atom's force constants and own wavenumbers are with every other atom held, along its three principal axes, and aren't lines of a spectrum. Its quartiles are those of the wavenumbers among which its kinetic energy along that axis is shared once all atoms move. Inside the host's bands these are rough, since they rest mostly on the perfect crystal's force constants, and are no sharp lines. A small v is a vacancy.", "notes": ["It probably has at least one mode outside the host's bands that wasn't calculated, and so isn't listed."], "structure_in_r²SCAN": {"shape": "One C lies on a 4-fold site of Si, with 4 C at 1.67 to 1.69 Å.", "point_group": "C3v", "atoms_Å": {"C#1": "0.000 0.000 0.000", "C#2": "1.365 0.791 -0.558", "C#3": "-0.003 -1.578 -0.560", "C#4": "-1.372 0.792 -0.561", "C#5": "-0.002 -0.002 1.692"}, "largest_force_left_eV/Å": 0.009}, "electrons_in_r²SCAN": {"net_spin_μB": 0, "least_gap_within_one_spin_at_the_k_point_eV": 3.0, "energies_of_other_net_spins_above_it_unrelaxed_eV": {"2 μB": 2.97}}, "top_of_the_host's_phonon_bands_in_r²SCAN": "956 cm⁻¹, from the force constants of a perfect cell of 160 sites. Those lack the long-range field of the longest longitudinal optical waves, which may lie higher, or in a gap. Without that field a gap among the optical bands can also close, and a mode in it then isn't listed.", "local_modes": [{"r²SCAN_wavenumber_cm⁻¹": 718, "degeneracy": 1, "lies": "in the gap between the host's phonon bands, from 627 to 740 cm⁻¹", "motion": "It's mostly a motion of other atoms, with under a tenth of its kinetic energy on C#1.", "shares_of_its_kinetic_energy": {"C#3": 0.17, "C#2": 0.14, "C#5": 0.12, "C#4": 0.1}, "moves_for_a_longest_of_1": {"C#1": "-0.03 0.07 0.05", "C#2": "0.73 0.40 -0.33", "C#3": "-0.02 -0.93 -0.37", "C#4": "-0.65 0.39 -0.21", "C#5": "-0.03 0.03 0.85"}, "changes_of_bonds_with_those_moves": {"C#1–C#2": 0.91, "C#1–C#3": 1.08, "C#1–C#4": 0.74, "C#1–C#5": 0.79}, "by_method_cm⁻¹": {"r²SCAN": 718, "HSE06": 734, "PBEsol": 722, "RPBE": 722}, "methods'_range_as_%_of_their_mean": 2.2}, {"r²SCAN_wavenumber_cm⁻¹": 689, "degeneracy": 2, "split_in_this_cell_into_cm⁻¹": [692, 686], "lies": "in the gap between the host's phonon bands, from 627 to 740 cm⁻¹", "shares_of_its_kinetic_energy": {"C#2": 0.2, "C#4": 0.2, "C#3": 0.18, "C#1": 0.15, "C#5": 0.03}, "isotopes_in_r²SCAN": [{"change": "¹³C in place of ¹²C at C#1", "wavenumber_cm⁻¹": 685, "shift_cm⁻¹": -3.8}], "by_method_cm⁻¹": {"r²SCAN": 692, "HSE06": 725, "PBEsol": 711, "RPBE": 709}, "methods'_range_as_%_of_their_mean": 4.6}, {"r²SCAN_wavenumber_cm⁻¹": 680, "degeneracy": 1, "lies": "in the gap between the host's phonon bands, from 627 to 740 cm⁻¹", "motion": "It mainly stretches C#5–C#1.", "shares_of_its_kinetic_energy": {"C#5": 0.47, "C#1": 0.12, "C#4": 0.09, "C#2": 0.03, "C#3": 0.03}, "moves_for_a_longest_of_1": {"C#1": "-0.06 0.05 -0.49", "C#2": "-0.25 -0.10 -0.02", "C#3": "-0.01 0.22 -0.08", "C#4": "0.39 -0.22 0.04", "C#5": "-0.03 -0.01 1.00"}, "changes_of_bonds_with_those_moves": {"C#1–C#2": -0.38, "C#1–C#3": -0.3, "C#1–C#4": -0.67, "C#1–C#5": 1.48}, "isotopes_in_r²SCAN": [{"change": "¹³C in place of ¹²C at C#1", "wavenumber_cm⁻¹": 677, "shift_cm⁻¹": -2.8}, {"change": "¹³C in place of ¹²C at C#5", "wavenumber_cm⁻¹": 666, "shift_cm⁻¹": -13.8}], "by_method_cm⁻¹": {"r²SCAN": 680, "HSE06": 713, "PBEsol": 699, "RPBE": 696}, "methods'_range_as_%_of_their_mean": 4.8}], "light_atoms_in_r²SCAN": [{"atom": "C#1", "neighbours_Å": {"C#2": 1.673, "C#3": 1.675, "C#4": 1.681, "C#5": 1.692}, "principal_axes": [{"axis": "-0.51 -0.86 -0.08", "force_constant_eV/Å²": 21.4, "own_wavenumber_cm⁻¹": 696, "quartiles_cm⁻¹": [590, 690, 810]}, {"axis": "-0.83 0.46 0.32", "force_constant_eV/Å²": 21.0, "own_wavenumber_cm⁻¹": 690, "quartiles_cm⁻¹": [580, 640, 810]}, {"axis": "0.24 -0.23 0.94", "force_constant_eV/Å²": 20.7, "own_wavenumber_cm⁻¹": 685, "quartiles_cm⁻¹": [590, 620, 790]}]}], "bonds_by_method_Å": {"mean from C#1 to C#2, C#3, C#4 and C#5": {"r²SCAN": 1.68, "HSE06": 1.669, "PBEsol": 1.66, "RPBE": 1.668}}, "host_crystal": {"primitive_cell_Å": ["3.0779 0.0000 0.0000", "-1.5390 2.6655 0.0000", "0.0000 0.0000 10.0772"], "supercell_matrices": {"96 sites": [[4, 2, 0], [-2, 2, 0], [1, 2, 1]]}}, "run_times": ["r²SCAN relaxation, force constants and local modes, in VASP, in the small cell (96 atoms): 3,101 s on 16 vCPUs (AMD EPYC).", "HSE06 relaxation and displacements, in VASP, in the small cell (96 atoms): 1,358 s on 32 vCPUs (AMD EPYC).", "PBEsol relaxation and displacements, in VASP, in the small cell (96 atoms): 273 s on 16 vCPUs (AMD EPYC).", "RPBE relaxation and displacements, in VASP, in the small cell (96 atoms): 326 s on 16 vCPUs (AMD EPYC).", "r²SCAN single point at another spin, in VASP, in the small cell (96 atoms): 93 s on 16 vCPUs (Intel Xeon)."]}